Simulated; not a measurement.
{"property": "nucleation of a metal on a surface: a small cluster, flat against heaped", "metal": "Mo", "atoms": 5, "substrate": "monolayer 1T-PtSe₂", "series": ["Mo clusters on monolayer 1T-PtSe₂, by the number of atoms", "Clusters of 5 atoms on monolayer 1T-PtSe₂, by the metal", "Clusters of 5 Mo atoms, by the substrate"], "slab": "It's one free-standing layer. Its cell has 48 atoms.", "method": "Plane-wave PAW DFT, with a dipole correction, a 2×2 k-mesh and 0.03 eV of Gaussian smearing, from which the energies are extrapolated to none. r²SCAN+rVV10 (cutoff 570 eV) chose the structures. PBEsol (420 eV) and rev-vdW-DF2 (420 eV) relaxed those again wherever they give a value, with no wider search. Each of these has its own lattice constant. In the DFT code each final energy had a search for lower electronic states with collinear spins, which doesn't try every magnetic order. There is no spin–orbit, zero-point or thermal term, and no vibrations were calculated. The free atom is in each method's lowest state, which needn't be the real atom's.", "search": "The learned potentials PET-MAD-S v1.6.0 and PET-OMat-S v1.0.0 (with D3) and a third one relaxed 490 random, grown and altered starts, and any that split or came within 4.3 Å of its periodic image was dropped. r²SCAN+rVV10 at 450 eV on a 1×1 k-mesh shifted off Γ began to relax 23 of their low structures, and went on with 9, of which 5 had the full settings. A potential also chose some of the relaxations' steps, but every structure here ends on DFT's own forces (at most 0.06 eV/Å, or 0.08 in the other relaxed methods).", "definitions": "A cluster is heaped if an atom sits on top of others, or stands over 1.2 Å above one and clearly further from the slab, so an upright one counts. Any other is called flat, and can be tilted, puckered or even three-dimensional. Either may be a saddle. One under which a bond of the slab has parted counts apart, as reacted. Reactions, alloying and defects weren't searched for. But for their difference, the energies are of the lower of flat and heaped, and a positive binding is a gain.", "known_errors": "This method missed our own marks against measurements. In r²SCAN+rVV10, dimers' binding on metals had a median error of 47% (0.09 eV; always guessing the measured median gives 34%), too strong in 6 of 14, with the right sign in 10 of 11 changes over 0.1 eV. Lone atoms' binding, nearly all on metals, had a median error of 26% (0.53 eV; always guessing the measured median gives 15%), too strong in 21 of 26, with the right sign in 48 of 62 changes over 0.1 eV. Whether the flat cluster of six is the lower gave the observed wetting in 50 of 59 pairs, and wrongly said 'wets' in 9 and 'does not wet' in 0, while guessing that metals alone are wetted gets 50. No nitride, silica or passivated face was among these. A search of twice the effort from another seed, on 25 random pairs of this sort, ended over 0.1 eV lower for 8 of 129 structures and as much higher for 1 (by at most 1.2 eV, or 11% of that one's binding against free atoms). It found 6 forms that the first hadn't, and missed 3. With a denser mesh (and a metal one layer thicker) or a wider sheet, the binding per atom of 12 clusters of four against free atoms moved by at most 0.09 eV (2%). Heaped less flat moved by at most 0.11 eV (10% of its mean size), but for one case whose new search missed the lowest heap, by 2.0 eV.", "doubts": ["Some of these results are doubtful; see the notes after them."], "note": "Its flat form's atoms differ in height by 1.4 Å, so that form isn't a level layer.", "energies_eV": {"heaped less flat, for the whole cluster (positive if flat is lower)": {"r²SCAN+rVV10": -1.11, "PBEsol": -1.12, "rev-vdW-DF2": -1.17}, "binding per atom, against lone adatoms": {"r²SCAN+rVV10": 1.66, "PBEsol": 1.93, "rev-vdW-DF2": 1.86}, "binding of the last atom, against a lone adatom": {"r²SCAN+rVV10": 2.59, "PBEsol": 2.71, "rev-vdW-DF2": 2.86}, "energy per atom over the bulk metal": {"r²SCAN+rVV10": 2.7, "PBEsol": 2.68, "rev-vdW-DF2": 2.58}, "binding per atom, against free atoms": {"r²SCAN+rVV10": 3.29, "PBEsol": 4.44, "rev-vdW-DF2": 4.18}, "binding against two clusters, of 3 and 2 atoms": {"r²SCAN+rVV10": 3.08, "PBEsol": 3.28, "rev-vdW-DF2": 3.01}}, "agreement_on_the_sign": {"heaped less flat, for the whole cluster (positive if flat is lower)": "all 3 methods agree", "binding per atom, against lone adatoms": "all 3 methods agree"}, "reacted_over_the_lowest_intact_in_r²SCAN+rVV10_eV": -8.34, "structures_in_r²SCAN+rVV10": {"surface_cell_ang": [[14.74, 0.0], [7.37, 12.76]], "flat": {"shape": "three-dimensional", "raised_atoms": 0, "distances_between_neighbours_ang": [2.2, 2.2, 2.47, 2.61, 2.69, 2.98, 3.06], "each_atom's_nearest_in_the_slab_ang": ["Se 2.67", "Se 2.45", "Se 2.56", "Se 2.41, Se 2.56, Pt 2.71", "Se 2.37, Se 2.62"], "heights_over_the_clean_slab's_highest_atom_but_H_ang": [2.21, 2.29, 2.61, 1.19, 1.3], "largest_move_of_a_slab_atom_but_H_ang": 0.7, "bader_charge_e": 2.06, "atoms'_Hirshfeld_moments_muB": [1.3, 0.5, -1.0, 1.8, -0.9], "moment_of_the_cell_muB": 2.0, "highest_filled_and_lowest_empty_level_on_the_mesh_from_the_vacuum_eV": [-4.26, -4.07], "binding_within_the_cluster_lifted_off_and_frozen_eV": 8.64, "binding_of_that_frozen_cluster_to_the_slab_eV": 6.68, "distance_to_its_periodic_image_ang": 10.3, "atoms_from_its_middle_ang": ["Mo -0.65 -1.81 0.29", "Mo -0.27 1.15 0.37", "Mo 1.31 -0.35 0.69", "Mo 2.00 1.82 -0.73", "Mo -2.39 -0.82 -0.62"], "nearest_slab_atoms_ang": ["Se -0.88 0.48 -1.90", "Se 2.56 -0.38 -1.53", "Se 0.54 3.52 -1.99", "Se -3.17 -2.97 -1.90", "Se 0.52 -3.00 -1.80", "Pt 2.39 2.47 -3.33", "Pt -3.18 -0.94 -3.36", "Se 4.14 3.39 -1.84", "Se -4.92 0.13 -1.92"]}, "heaped": {"shape": "three-dimensional", "raised_atoms": 1, "distances_between_neighbours_ang": [2.27, 2.3, 2.33, 2.35, 2.42, 2.58, 2.6, 2.85, 2.93], "each_atom's_nearest_in_the_slab_ang": ["Se 2.51, Se 2.65, Se 2.68", "Se 2.60", "Se 2.63", "Se 2.58", "Se 4.15"], "heights_over_the_clean_slab's_highest_atom_but_H_ang": [1.34, 2.81, 2.33, 2.36, 3.64], "largest_move_of_a_slab_atom_but_H_ang": 0.44, "bader_charge_e": 1.46, "atoms'_Hirshfeld_moments_muB": [-0.2, -0.9, 0.4, -1.1, 0.0], "moment_of_the_cell_muB": -2.0, "highest_filled_and_lowest_empty_level_on_the_mesh_from_the_vacuum_eV": [-4.09, -3.86], "binding_within_the_cluster_lifted_off_and_frozen_eV": 10.64, "binding_of_that_frozen_cluster_to_the_slab_eV": 5.79, "distance_to_its_periodic_image_ang": 11.2, "atoms_from_its_middle_ang": ["Mo -0.20 -1.14 -1.16", "Mo -1.76 0.30 0.31", "Mo 0.08 1.61 -0.17", "Mo 1.82 0.15 -0.14", "Mo 0.06 -0.92 1.15"], "nearest_slab_atoms_ang": ["Se -2.22 -0.11 -2.22", "Se 1.84 -0.30 -2.68", "Se -0.04 2.84 -2.48", "Se -0.04 -3.39 -2.54", "Pt 0.03 -1.41 -4.07"]}, "reacted": {"shape": "three-dimensional", "distances_between_neighbours_ang": [2.54, 2.62, 2.68, 2.76, 2.78, 2.82], "each_atom's_nearest_in_the_slab_ang": ["Se 2.43, Se 2.44, Se 2.47, Pt 2.72", "Se 2.49, Se 2.53, Se 2.53, Pt 2.63, Pt 2.80", "Se 2.42, Pt 2.51, Pt 2.55, Pt 2.65", "Se 2.48, Se 2.55, Se 2.59, Pt 2.63, Se 2.63, Pt 2.76", "Se 2.41, Se 2.47, Se 2.57, Se 2.59, Pt 2.74"], "heights_over_the_clean_slab's_highest_atom_but_H_ang": [1.5, -0.65, -0.17, -0.5, 0.37], "slab_bonds_parted": {"Pt–Se": 11}, "largest_move_of_a_slab_atom_but_H_ang": 2.32, "bader_charge_e": 4.98, "atoms'_Hirshfeld_moments_muB": [0.0, 0.0, 0.0, 0.1, 0.0], "moment_of_the_cell_muB": 0.0, "highest_filled_and_lowest_empty_level_on_the_mesh_from_the_vacuum_eV": [-5.03, -4.81], "distance_to_its_periodic_image_ang": 9.5, "atoms_from_its_middle_ang": ["Mo 0.05 -0.70 1.39", "Mo -1.75 -0.39 -0.76", "Mo -0.37 -2.56 -0.28", "Mo 2.35 1.93 -0.61", "Mo -0.28 1.71 0.26"], "nearest_slab_atoms_ang": ["Se -1.16 3.91 0.73", "Se -0.39 -2.99 2.10", "Se -2.11 0.41 1.57", "Se -0.77 1.48 -2.15", "Se 1.75 1.08 1.71", "Se 3.15 1.93 -2.96", "Pt 1.49 -3.36 -1.77", "Se -2.59 -1.17 -3.02", "Pt -2.46 -3.20 -1.58", "Se 3.32 4.25 0.03", "Pt 0.77 4.03 -0.74", "Pt 0.84 -0.38 -1.19", "Se 4.78 1.07 -0.11", "Pt 3.46 -0.28 -1.82", "Pt -4.38 -0.07 -1.65", "Pt -2.59 2.88 -1.18", "Pt 4.96 3.10 -1.56", "Se -0.56 -4.27 -2.91", "Se -4.32 -2.18 -0.28", "Se 1.37 -5.39 -0.33"]}}, "lone_adatom": {"binding_against_the_free_atom_eV": {"r²SCAN+rVV10": 1.63, "PBEsol": 2.51, "rev-vdW-DF2": 2.32}, "in_r²SCAN+rVV10": {"each_atom's_nearest_in_the_slab_ang": ["Se 2.58, Se 2.58, Se 2.58, Pt 2.91"], "heights_over_the_clean_slab's_highest_atom_but_H_ang": [1.51], "largest_move_of_a_slab_atom_but_H_ang": 0.08, "bader_charge_e": 0.76, "atoms'_Hirshfeld_moments_muB": [3.8], "moment_of_the_cell_muB": 4.5, "work_function_eV": 4.24}}, "free_atom's_unpaired_electrons": {"r²SCAN+rVV10": 6.0, "PBEsol": 6.0, "rev-vdW-DF2": 6.0, "HSE06+D3(BJ)": 6.0}, "bulk_metal_cohesive_energy_eV": {"r²SCAN+rVV10": 5.99, "PBEsol": 7.12, "rev-vdW-DF2": 6.76}, "clean_slab_in_r²SCAN+rVV10": {"band_edges_from_the_vacuum_on_a_3x3_mesh_through_Gamma_eV": [-5.95, -4.36]}, "other_runs": "Those of the lone adatom, the clean slab and the other references are in this pair's record of two atoms, and each smaller cluster's in its own.", "notes_on_the_results": {"doubts": ["With 1, 2, 3, 4 and 5 Mo a reacted structure lies lower in r²SCAN+rVV10, so the intact ones that the energies use are only metastable.", "The program questioned the state or energy of the lone adatom in PBEsol (reoriented_spins), the lone adatom in HSE06+D3(BJ) (excitonic_instability), the flat cluster of 4 in HSE06+D3(BJ) (dispersion_reference_change) and the heaped cluster of 4 in HSE06+D3(BJ) (changed_filling, dispersion_reference_change)."]}, "run_times": ["relaxations with a learned potential, and not DFT, 5 runs (53 atoms): 1 to 40 s each on one shared H100.", "search for a cluster's structures on the learned potential PET-MAD-S v1.6.0 (53 atoms): 362 s on 8 vCPUs (Intel Xeon).", "search for a cluster's structures on the learned potential PET-OMat-S v1.0.0 (53 atoms): 404 s on 8 vCPUs (Intel Xeon).", "r²SCAN+rVV10 points of a first look at a cluster, in the DFT code, 14 runs (53 atoms): 357 to 1,006 s each on 8 vCPUs (AMD EPYC, AMD EPYC 9755, Intel Xeon).", "r²SCAN+rVV10 points of a first look at a cluster (first steps chosen on PET-MAD-S v1.6.0, corrected to them), in the DFT code, 4 runs (53 atoms): 540 to 1,726 s each on 8 vCPUs (Intel Xeon).", "r²SCAN+rVV10 points of a first look at a cluster (first steps chosen on PET-OMat-S v1.0.0, corrected to them), in the DFT code, 5 runs (53 atoms): 511 to 2,712 s each on 8 vCPUs (AMD EPYC, AMD EPYC 9755, Intel Xeon).", "r²SCAN+rVV10 points that relax a cluster (first steps chosen on PET-MAD-S v1.6.0, corrected to them), in the DFT code, 2 runs (53 atoms): 1,118 to 3,749 s each on 8 vCPUs (AMD EPYC, Intel Xeon).", "r²SCAN+rVV10 points that relax a cluster (first steps chosen on PET-OMat-S v1.0.0, corrected to them), in the DFT code (53 atoms): 405 s on 8 vCPUs (AMD EPYC 9755).", "r²SCAN+rVV10 points that relax a cluster, in the DFT code, 6 runs (53 atoms): 263 to 2,713 s each on 8 vCPUs (AMD EPYC, AMD EPYC 9755, Intel Xeon).", "r²SCAN+rVV10 points that relax a cluster, with the search for lower states (first steps chosen on PET-OMat-S v1.0.0, corrected to them), in the DFT code (53 atoms): 3,333 s on 16 vCPUs (Intel Xeon).", "r²SCAN+rVV10 points that relax a cluster, with the search for lower states, in the DFT code, 4 runs (53 atoms): 1,075 to 3,841 s each on 16 vCPUs (AMD EPYC).", "PBEsol points that relax a cluster, with the search for lower states, in the DFT code, 2 runs (53 atoms): 826 to 1,614 s each on 16 vCPUs (Intel Xeon).", "rev-vdW-DF2 points that relax a cluster, with the search for lower states, in the DFT code, 3 runs (53 atoms): 654 to 1,189 s each on 16 vCPUs (AMD EPYC 9755, Intel Xeon).", "r²SCAN+rVV10 single points of a cluster lifted off its slab, with the search for lower states, in the DFT code, 2 runs (5 atoms): 587 to 758 s each on 8 vCPUs (AMD EPYC 9755)."]}